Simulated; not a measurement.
{"property": "how strain changes a point defect's energies", "host": "polar orthorhombic HfO2", "formula": "HfO2", "defect": "Ti on a site of Hf paired with an interstitial O", "symbol": "Ti_Hf–O_i", "method": "Plane-wave PAW DFT, in a supercell of 144 sites with one k-point away from Γ, Gaussian smearing of 0.01 eV and no symmetry, at 0 K and without vibrations, dispersion or spin–orbit coupling. Each charge starts from its own lowest site, structure and spin, which a search of many sites, rebonded shapes and random moves had found in r²SCAN and HSE06, without strain and with an older build. HSE06 relaxed the atoms to 0.005 eV/Å without strain, and to 0.01 at each strain of the series. DD-r²SCAN and r²SCAN each moved the atoms again, without strain. Each method has its own lattice and elastic constants, and its cutoff's middle is 510 eV in HSE06, 570 eV in DD-r²SCAN and 570 eV in r²SCAN. DD-r²SCAN is a dielectric-dependent global hybrid on r²SCAN, whose 21.2% of exact exchange is the inverse of r²SCAN's optical permittivity. Each relaxed cell was searched for lower electronic states. A strained one starts from the unstrained structure and magnetic order, so another form may come lower under strain. Dipoles come from the stress less the perfect supercell's, averaged over the defect's own symmetry. Charged formation energies have Kumagai and Oba's correction, with r²SCAN's static permittivity and its slope in the strain. Their dipoles take the band edge's own slope, in place of the program's estimated offset.", "known_error": "Against measurements, and as a share of their mean size, HSE06 missed the volumes of 12 dopants in Si, Ge, GaAs and diamond by 20% on average, the pressure shifts of 16 levels in Si, Ge, GaAs and InP by 19%, and the traceless dipoles of 6 defects in Si and diamond by 26%, with every clear sign right. Most of those levels' shifts are largely the band's own. No other host was checked, and so no oxide or nitride.", "definitions": "Strain and stress are positive in tension. The conventional cell's a lies along x and its b in the plane of x and y, and tensors are listed as xx, yy, zz, yz, xz and xy. The elastic dipole is minus the formation energy's slope in the strain, with the atoms' chemical potentials fixed. The relaxation volume is that energy's slope in the pressure, where 1 Å³ is 6.24 meV/GPa. It's the crystal's change of volume at a fixed number of sites. An atom's listed neighbours are only its nearest, and may leave out bonds that are over about a tenth longer. A charged defect's values depend on where its electrons go, and have the Fermi level tied to the valence band's top unless they name the conduction band. Where a strain splits either edge, dipoles and slopes take its mean, while the series takes the highest valence state and the lowest conduction one. Under biaxial strain the crystal is a film on the named plane with a free face, and under uniaxial stress a bar along the named direction with free sides, both by linear elasticity. The values hold only for the printed form and its copies under the host's symmetry. Any form on an unlike site or along an unlike bond wasn't strained, though it can lie close in energy and have slopes of the other sign.", "notes": ["By the search it can also take the charge -6, -4 and -3, at which it wasn't strained.", "At a biaxial strain of +2% in HSE06, the charge -2 may have changed its form, as an atom moved 0.49 Å and its energy is 26 meV higher than the stresses account for."], "host_crystal": {"space_group": "Pca2_1", "a_b_c_Å": {"HSE06": [5.245, 5.034, 5.061], "DD-r²SCAN": [5.226, 5.017, 5.043], "r²SCAN": [5.246, 5.03, 5.059]}, "volume_per_atom_Å3": {"HSE06": 11.14, "DD-r²SCAN": 11.02, "r²SCAN": 11.12}, "bulk_modulus_GPa": {"HSE06": 222, "DD-r²SCAN": 235, "r²SCAN": 223}, "elastic_constants_in_HSE06_GPa": {"C11": 384, "C12": 146, "C13": 108, "C22": 425, "C23": 134, "C33": 416, "C44": 100, "C55": 93, "C66": 137}, "band_gap_eV": {"HSE06": 6.09, "DD-r²SCAN": 6.9, "r²SCAN": 4.94}, "gap_under_pressure_meV_per_GPa": {"HSE06": 8.8, "DD-r²SCAN": 11.3, "r²SCAN": 11.1}, "dipole_to_add_per_unit_charge_for_the_conduction_band_in_HSE06_eV": [-0.1, 2.9, 3.4, 0.0, 0.0, 0.0]}, "states": [{"charge": 2, "net_spin_μB": 0, "structure_in_HSE06": {"point_group_within_0.1_Å": "1", "in_words": "One Ti has 7 O at 1.93 to 2.15 Å, and lies 0.29 Å from a site of Hf, which in the perfect crystal has 7 neighbours at a mean 2.15 Å. One O lies between the sites, with 1 O at 1.44 Å and 2 Hf at 2.11 to 2.17 Å. One O lies between the sites, with 1 O at 1.43 Å, 1 Ti at 2.00 Å and 1 Hf at 2.27 Å. A site of O, which in the perfect crystal has 3 neighbours at a mean 2.10 Å, is empty, with 1 Hf at 2.16 Å, 1 Ti at 2.36 Å and 1 Hf at 2.37 Å from its middle. The host's other largest moves are O by 0.40 Å.", "nearest_atoms_Å": ["O -0.46 0.20 1.65", "O 0.29 0.71 -0.60", "Ti 0.34 -1.08 -1.49", "O 1.16 0.70 -1.73", "O -1.30 0.22 2.82", "O -0.66 -2.27 -2.63", "O 1.64 -1.77 -0.18", "O -0.86 -2.02 -0.16", "O 1.87 -1.77 -2.65", "Hf -2.12 -0.99 1.13", "O -1.35 0.07 -2.17", "Hf 0.79 1.93 1.25"]}, "Bader_charges_and_volumes_in_HSE06": "Ti +2.40 e and 6.9 Å³; O -0.70 e and 9.7 Å³; O -0.65 e and 9.6 Å³; the perfect host's Hf +2.78 e and 9.7 Å³; the perfect host's O -1.39 e and 11.9 Å³", "elastic_dipole_eV": {"HSE06": [7.3, 0.8, 3.5, 6.0, 5.0, 5.7], "DD-r²SCAN": [6.5, 0.3, 2.9, 6.3, 5.0, 6.1], "r²SCAN": [6.8, 1.6, 3.6, 6.1, 4.8, 5.9]}, "relaxation_volume_Å3": {"HSE06": 3.0, "DD-r²SCAN": 2.3, "r²SCAN": 3.0}, "relaxation_volume_with_the_Fermi_level_at_the_conduction_band_Å3": {"HSE06": 5.8, "DD-r²SCAN": 5.9, "r²SCAN": 6.5}, "slopes_of_the_formation_energy": {"meV_per_%_of_biaxial_strain": {"(0 0 1)": {"HSE06": -61, "DD-r²SCAN": -51, "r²SCAN": -63}}, "meV_per_%_of_strain_under_uniaxial_stress": {"[1 0 0]": {"HSE06": -65, "DD-r²SCAN": -60, "r²SCAN": -57}}}}, {"charge": 0, "net_spin_μB": 0, "structure_in_HSE06": {"point_group_within_0.1_Å": "1", "in_words": "One Ti has 7 O at 1.93 to 2.08 Å, and lies 0.29 Å from a site of Hf, which in the perfect crystal has 7 neighbours at a mean 2.15 Å. One O has 1 O at 1.41 Å, 1 Ti at 2.08 Å and 1 Hf at 2.16 Å, and lies 0.83 Å from a site of O, which in the perfect crystal has 3 neighbours at a mean 2.10 Å. One O has 1 O at 1.41 Å, 1 Ti at 1.93 Å and 1 Hf at 2.17 Å, and lies 0.74 Å from a site of O, which in the perfect crystal has 3 neighbours at a mean 2.10 Å. The host's other largest moves are O by 0.32 Å.", "nearest_atoms_Å": ["Ti 0.67 0.90 0.56", "O -0.25 -0.20 -0.95", "O -0.43 -0.68 0.36", "O 2.21 -0.04 -0.22", "O 1.02 -0.04 2.27", "O 1.73 2.23 1.63", "O -0.84 1.86 1.53", "O 1.45 2.22 -0.84", "Hf 0.16 -1.81 -2.33", "Hf -2.27 -1.81 0.46", "O -1.30 2.13 -1.03"]}, "Bader_charges_and_volumes_in_HSE06": "Ti +2.42 e and 6.8 Å³; O -0.68 e and 9.6 Å³; O -0.69 e and 9.5 Å³", "elastic_dipole_eV": {"HSE06": [5.8, 1.2, 9.2, 0.3, 1.2, 1.8], "DD-r²SCAN": [5.3, 0.8, 9.1, 0.5, 1.1, 2.0], "r²SCAN": [5.4, 1.5, 9.3, 0.8, 0.9, 1.9]}, "relaxation_volume_Å3": {"HSE06": 4.1, "DD-r²SCAN": 3.6, "r²SCAN": 4.1}, "slopes_of_the_formation_energy": {"meV_per_%_of_biaxial_strain": {"(0 0 1)": {"HSE06": -16, "DD-r²SCAN": -6, "r²SCAN": -13}}, "meV_per_%_of_strain_under_uniaxial_stress": {"[1 0 0]": {"HSE06": -39, "DD-r²SCAN": -34, "r²SCAN": -33}}}}, {"charge": -2, "net_spin_μB": 0, "structure_in_HSE06": {"point_group_within_0.1_Å": "1", "in_words": "One Ti has 6 O at 1.86 to 2.17 Å, and lies 0.29 Å from a site of Hf, which in the perfect crystal has 7 neighbours at a mean 2.15 Å. One O lies between the sites, with 1 Ti at 1.86 Å and 2 Hf at 2.11 to 2.16 Å. One O lies between the sites, with 3 Hf at 2.02 to 2.15 Å and 3 O at 2.35 to 2.36 Å. A site of O, which in the perfect crystal has 3 neighbours at a mean 2.10 Å, is empty, with 1 Hf at 1.92 Å, 1 Ti at 2.13 Å and 1 Hf at 2.15 Å from its middle. The host's other largest moves are O by 0.47 Å, O by 0.35 Å and O by 0.32 Å.", "nearest_atoms_Å": ["Ti -1.25 -0.80 0.66", "O 0.52 -0.24 0.84", "O 0.33 0.90 -1.21", "O -2.09 0.68 -0.11", "Hf 1.19 1.71 0.45", "O -2.72 -1.78 1.60", "Hf 0.88 -0.77 -2.20", "O -0.41 -1.98 -0.82", "O -1.07 -0.01 2.57", "Hf 0.86 -0.82 2.89", "O -0.21 -2.37 1.73", "Hf -1.50 1.72 -2.00", "O -0.44 3.10 -0.86", "O -0.85 0.14 -3.10", "O 1.97 0.71 -3.12"]}, "Bader_charges_and_volumes_in_HSE06": "Ti +2.41 e and 7.1 Å³; O -1.25 e and 10.2 Å³; O -1.33 e and 10.5 Å³", "elastic_dipole_eV": {"HSE06": [0.7, 6.5, 16.2, 4.4, -1.4, 3.9], "DD-r²SCAN": [0.1, 6.4, 16.7, 4.5, -1.9, 4.0], "r²SCAN": [0.2, 6.3, 16.5, 4.2, -1.9, 3.6]}, "relaxation_volume_Å3": {"HSE06": 5.6, "DD-r²SCAN": 5.4, "r²SCAN": 5.5}, "relaxation_volume_with_the_Fermi_level_at_the_conduction_band_Å3": {"HSE06": 2.8, "DD-r²SCAN": 1.7, "r²SCAN": 2.0}, "slopes_of_the_formation_energy": {"meV_per_%_of_biaxial_strain": {"(0 0 1)": {"HSE06": 23, "DD-r²SCAN": 35, "r²SCAN": 33}}, "meV_per_%_of_strain_under_uniaxial_stress": {"[1 0 0]": {"HSE06": 39, "DD-r²SCAN": 48, "r²SCAN": 45}}}}], "levels": [{"transition": "(+2/0)", "above_the_valence_band_eV": {"HSE06": 1.05, "DD-r²SCAN": 1.36, "r²SCAN": 0.22}, "growth_of_its_distance_from_the_valence_band_meV_per_GPa": {"HSE06": 3, "DD-r²SCAN": 4, "r²SCAN": 3}, "growth_of_its_distance_from_the_conduction_band_meV_per_GPa": {"HSE06": 5, "DD-r²SCAN": 7, "r²SCAN": 8}}, {"transition": "(0/-2)", "above_the_valence_band_eV": {"HSE06": 2.44, "DD-r²SCAN": 2.78, "r²SCAN": 1.59}, "growth_of_its_distance_from_the_valence_band_meV_per_GPa": {"HSE06": 5, "DD-r²SCAN": 5, "r²SCAN": 5}, "growth_of_its_distance_from_the_conduction_band_meV_per_GPa": {"HSE06": 4, "DD-r²SCAN": 6, "r²SCAN": 7}}], "agreement_of_the_methods": "Each of the defect's volumes and slopes has 3 methods. Of the 15 that aren't close to zero, they agree on every sign, and their range is a median 19% of the largest size. They agree on the order of the charges' volumes.", "series_in_HSE06": {"hydrostatic_pressure": {"volume_change_%": [-1.5, 0.0, 1.5], "pressure_GPa": [3.48, 0.0, -3.15], "band_gap_eV": [6.121, 6.085, 6.062], "charge_+2": {"change_in_formation_energy_meV": [54, 0, -73], "the_same_at_the_conduction_band_meV": [126, 0, -120], "mean_distance_from_Ti_to_its_7_nearest_O_Å": [2.004, 2.013, 2.023], "mean_distance_from_O_to_its_1_nearest_O_Å": [1.432, 1.433, 1.434]}, "charge_0": {"change_in_formation_energy_meV": [79, 0, -89], "mean_distance_from_Ti_to_its_7_nearest_O_Å": [2.008, 2.013, 2.018], "mean_distance_from_O_to_its_1_nearest_O_Å": [1.405, 1.407, 1.409]}, "charge_-2": {"change_in_formation_energy_meV": [106, 0, -117], "mean_distance_from_Ti_to_its_5_nearest_O_Å": [1.978, 1.976, 1.974], "mean_distance_from_O_to_its_1_nearest_Ti_Å": [1.859, 1.858, 1.864], "mean_distance_from_O_to_its_3_nearest_Hf_Å": [2.063, 2.072, 2.082]}, "(+2/0)_above_the_valence_band_eV": [1.061, 1.049, 1.041], "(0/-2)_above_the_valence_band_eV": [2.455, 2.441, 2.427]}, "biaxial_strain_on_(0 0 1)": {"strain_%": [-2.0, -1.0, 0.0, 1.0, 2.0], "stress_GPa": [-10.51, -5.04, 0.0, 4.52, 8.34], "volume_change_per_unit_strain": 1.42, "band_gap_eV": [6.093, 6.098, 6.085, 6.081, 6.102], "rise_of_the_valence_top_beyond_its_mean_slope_meV": [17, -2, 0, -3, -18], "charge_+2": {"change_in_formation_energy_meV": [121, 49, 0, -76, -188], "the_same_at_the_conduction_band_meV": [136, 74, 0, -84, -154], "mean_distance_from_Ti_to_its_7_nearest_O_Å": [1.992, 2.002, 2.013, 2.025, 2.04], "mean_distance_from_O_to_its_1_nearest_O_Å": [1.43, 1.432, 1.433, 1.435, 1.437]}, "charge_0": {"change_in_formation_energy_meV": [-19, 4, 0, -27, -75], "mean_distance_from_Ti_to_its_7_nearest_O_Å": [2.01, 2.011, 2.013, 2.016, 2.018], "mean_distance_from_O_to_its_1_nearest_O_Å": [1.402, 1.405, 1.407, 1.41, 1.412]}, "charge_-2": {"change_in_formation_energy_meV": [-203, -53, 0, -6, -156], "mean_distance_from_Ti_to_its_5_nearest_O_Å": [1.988, 1.982, 1.976, 1.969, 1.95], "mean_distance_from_O_to_its_1_nearest_Ti_Å": [1.852, 1.853, 1.858, 1.879, 1.99], "mean_distance_from_O_to_its_3_nearest_Hf_Å": [2.057, 2.064, 2.072, 2.082, 2.069]}, "(+2/0)_above_the_valence_band_eV": [0.979, 1.026, 1.049, 1.074, 1.105], "(0/-2)_above_the_valence_band_eV": [2.349, 2.413, 2.441, 2.452, 2.401]}, "uniaxial_stress_along_[1 0 0]": {"strain_%": [-1.0, 0.0, 1.0], "stress_GPa": [-3.36, 0.0, 3.11], "volume_change_per_unit_strain": 0.54, "band_gap_eV": [6.071, 6.085, 6.102], "charge_+2": {"change_in_formation_energy_meV": [60, 0, -69], "the_same_at_the_conduction_band_meV": [31, 0, -36], "mean_distance_from_Ti_to_its_7_nearest_O_Å": [2.01, 2.013, 2.017], "mean_distance_from_O_to_its_1_nearest_O_Å": [1.433, 1.433, 1.433]}, "charge_0": {"change_in_formation_energy_meV": [33, 0, -44], "mean_distance_from_Ti_to_its_7_nearest_O_Å": [2.014, 2.013, 2.012], "mean_distance_from_O_to_its_1_nearest_O_Å": [1.406, 1.407, 1.409]}, "charge_-2": {"change_in_formation_energy_meV": [-52, 0, 27], "mean_distance_from_Ti_to_its_5_nearest_O_Å": [1.98, 1.976, 1.971], "mean_distance_from_O_to_its_1_nearest_Ti_Å": [1.849, 1.858, 1.873], "mean_distance_from_O_to_its_3_nearest_Hf_Å": [2.066, 2.072, 2.08]}, "(+2/0)_above_the_valence_band_eV": [1.036, 1.049, 1.061], "(0/-2)_above_the_valence_band_eV": [2.399, 2.441, 2.477]}}, "run_times": ["HSE06 relaxation and search for lower states of the perfect supercell, in the DFT code (144 atoms): 43 s on one H200.", "HSE06 relaxation and search for lower states, in the DFT code, 3 runs (145 atoms): 40 to 54 s each on one H100.", "HSE06 relaxations and searches for lower states under strain of the perfect supercell, in the DFT code, 3 runs (144 atoms): 71 to 142 s each on one H200.", "HSE06 relaxations and searches for lower states under strain, in the DFT code, 3 runs (145 atoms): 279 to 312 s each on one H100.", "DD-r²SCAN relaxation and search for lower states of the perfect supercell, in the DFT code (144 atoms): 57 s on one H100.", "DD-r²SCAN relaxation and search for lower states, in the DFT code, 3 runs (145 atoms): 55 to 63 s each on one H100.", "r²SCAN relaxation and search for lower states of the perfect supercell, in the DFT code (144 atoms): 171 s on 16 vCPUs (AMD EPYC).", "r²SCAN relaxation and search for lower states, in the DFT code, 3 runs (145 atoms): 211 to 439 s each on 16 vCPUs (AMD EPYC, Intel Xeon)."]}